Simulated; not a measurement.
{"formula": "Rh5Pt7", "space_group": "C2/m", "property": "magnetic ground state among collinear orders", "method": {"name": "r²SCAN", "program": "dft", "known_error": "On metals with no moment on V to Ni or in an f shell in our tests, it told rightly whether a magnet has a net moment or is an antiferromagnet in 4 of 7, gave moments to 7 of 18 that have no magnetic order, and made weak magnets' moments several times too large. Its competing phases and elements may have used any of our builds. Put on one zero, their energies agreed within 0.13 meV per atom in nine of ten, but about one magnetic run in fifty ended in another state."}, "notes": ["The moments are spins alone, and a site's is that within a sphere whose radius is about 0.4 of its atom's shortest bond.", "A label such as Rh1 counts that element's sites, in the structure's order.", "The values with spin–orbit coupling rest on a further run, with no atom moved and the spins started along c. All the others leave it out.", "The polarisation is averaged over about 0.1 eV.", "The magnetic orders were compared without spin–orbit coupling, which is strong on Rh, and can change which is lowest.", "r²SCAN can give a metal moments that are too large, or that the real one lacks, and can choose the wrong order."], "caution": "Some of these results are doubtful; see the notes after them.", "values": {"magnetic_order": "ferromagnetic", "kind_of_order_is_decided_in_this_method": true, "net_moment_μB_per_formula_unit": 6.09, "magnetisation_T": 0.4, "site_moments_μB": {"Rh1": 0.72, "Rh2": 0.79, "Rh3": 0.82, "Pt1": 0.36, "Pt2": 0.34, "Pt3": 0.3, "Pt4": 0.35}, "spin_polarisation_at_fermi_level_percent": 25, "with_spin_orbit": {"sizes_of_spin_moments_μB": {"Rh": {"from": 0.5, "to": 0.62}, "Pt": 0.23}, "net_spin_moment_μB_per_formula_unit": 4.37}, "without_it_on_the_same_k_points": {"sizes_of_spin_moments_μB": {"Rh": {"from": 0.63, "to": 0.75}, "Pt": 0.29}, "net_spin_moment_μB_per_formula_unit": 5.36}, "list_of_orders": [{"order": "parallel spins", "energy_meV_per_magnetic_atom": 0}, {"order": "no moments", "energy_meV_per_magnetic_atom": 22}]}, "structure": {"cell": {"a": 11.68, "b": 3.892, "c": 8.687, "beta": 116.53}, "sites": [["Rh", "2a", 0, 0, 0], ["Rh", "4i", 0.0821, 0, 0.7478], ["Rh", "4i", 0.1677, 0, 0.4999], ["Pt", "2d", 0, 0.5, 0.5], ["Pt", "4i", 0.2515, 0, 0.2522], ["Pt", "4i", 0.3351, 0, 0.0004], ["Pt", "4i", 0.4173, 0, 0.7473]], "relaxed_in": "r²SCAN", "starting_structure": "a guess, made by putting other elements into another crystal's structure, and relaxing or resizing it with learned potentials"}, "ground_state": {"method": "r²SCAN", "program": "dft", "energy_above_hull_meV_per_atom": 3}, "notes_on_the_results": {"notes": ["By their coarse meshes of k-points, the list's energies can be several meV off.", "This is the lowest state found from 13 collinear starts. The list's distances and energies, per Rh, are from rougher runs with fewer k-points, on the structure relaxed from parallel spins. With the two compared states relaxed and with the full k-points, the best other state lies 11.7 meV per Rh higher."]}}